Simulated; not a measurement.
{"material": "F-43m GaSb(110) on I-42d AgGaTe₂(110)", "family": "junctions of semiconductors and insulators", "design": {"substrate": "AgGaTe2", "film": "GaSb", "fit": 1}, "method": "One abrupt interface between two stoichiometric slabs in vacuum, at 0 K, with the film strained to the substrate. Indices are on the axes of each space group's standard setting. Each crystal was relaxed beforehand in r²SCAN+rVV10 in VASP. The learned potential PET-MAD ranked its faces and endings, and with D3 chose the arrangement, and but for magnetic metals and some other magnets set the film's thinning and inner displacements and each slab's far face, which DFT holds as they are. r²SCAN+rVV10 in our DFT code (PAW, 480 eV, dipole correction) relaxed up to 6 Å on each side of the interface, and the same atoms of each slab alone, for up to three pairs of endings. The values are those of the pair with the highest work of separation less the cost of its two cuts, which is the potential's less what the bare slabs gain in DFT. Band edges are those of the unstrained bulk crystals in HSE06, plus any spin–orbit shift from r²SCAN in VASP, lined up by the atoms' potentials in each slab's middle, and followed to the interface along any field there.", "check_against_measurements": {"summary": "The valence offsets were compared with published measurements on 103 pairs, whatever face was measured, and the conduction offsets on 40, many of them derived from measured gaps. They were 0.91 and 0.93 eV off (root mean square). Half of the valence offsets were within 0.38 eV, but 19 missed by over 1 eV, and the worst by 3.9 eV. Sorted afterwards, those with a face that is said to be made neutral by a partly filled plane, or with a warning of a field, did no better than predicting no change, and those with a gap of over 6 eV were about 1.2 eV off. The work and the dipole are unchecked. About a fifth of the library was added after this comparison: most of its magnets, ordered alloys and semimetals, every crystal of over 24 atoms, and those with Pr, Nd or a noble gas.", "properties": {"valence offset": {"bar": "missed, with a mean error in a change of 0.92 eV, against a bar of 0.35 and 1.76 for predicting no change", "least_change_taken_as_resolved": "0.95 eV"}, "conduction offset": {"bar": "missed, with a mean error in a change of 0.70 eV, against a bar of 0.35 and 1.42 for predicting no change", "least_change_taken_as_resolved": "0.95 eV"}}}, "known_limit": "Our DFT code often warns that a k-mesh, which is shifted off Γ, lacks the crystal's symmetry. For 107 bulk crystals with that warning, the HSE06 gaps were within 0.1 eV of VASP's. Its effect on the slabs is untested.", "warnings": ["Nothing tests how far the two crystals would react in time, or whether this interface could be grown. Other faces, endings or oxygen contents can give very different values."], "substrate": {"formula": "AgGaTe2", "space_group": "I-42d", "lattice_lengths_A": [6.32, 6.32, 12.068], "face": "(110)", "cells_in_the_ending": 1, "outer_planes_before_relaxing": "AgGaTe₂, AgGaTe₂ at 2.3 Å", "on_the_relaxed_bare_face": "each element's outermost atom lies at a depth of 0.0 Å for Te, 1.2 Å for Ga and 1.2 Å for Ag", "hse06_gap_eV": 1.06, "r2scan_rvv10_gap_without_spin_orbit_coupling_eV": 0.77, "spin_orbit_coupling_included": true, "bare_ionisation_energy_eV": 5.2, "bare_electron_affinity_eV": 4.14}, "film": {"formula": "GaSb", "space_group": "F-43m", "lattice_lengths_A": [6.11, 6.11, 6.11], "face": "(110)", "cells_in_the_ending": 1, "outer_planes_before_relaxing": "GaSb, GaSb at 2.2 Å", "on_the_relaxed_bare_face": "each element's outermost atom lies at a depth of 0.0 Å for Sb and 0.7 Å for Ga", "note": "The lattice lengths are the unstrained crystal's, and the bare levels the strained film's.", "hse06_gap_eV": 0.61, "r2scan_rvv10_gap_without_spin_orbit_coupling_eV": 0.49, "spin_orbit_coupling_included": true, "bare_ionisation_energy_eV": 4.59, "bare_electron_affinity_eV": 3.98}, "fit": "2 cells of GaSb(110) on 1 of AgGaTe₂(110), with [1-1-2] along [1-11], in 53.9 Å² and 84 atoms; the film is strained by +3.4% and −1.2% in the plane and +0.0% along its normal", "values": {"valence_offset_eV": 0.51, "conduction_offset_eV": 0.07, "work_of_separation_J_per_m2": 1.02, "shortest_distance_across_A": 2.64, "interface_dipole_eV": -0.09, "alignment": "between types I and II, as the two conduction edges are nearly level"}, "standard_errors": {}, "definitions": {"valence_offset_eV": "The film's valence edge less the substrate's.", "conduction_offset_eV": "The film's conduction edge less the substrate's.", "work_of_separation_J_per_m2": "The energy to part the interface into two relaxed slabs, with the film still strained.", "shortest_distance_across_A": "The shortest distance between an atom of the substrate and one of the film.", "interface_dipole_eV": "How far joining raises the film's levels against the substrate's, from where a common vacuum level puts them."}, "search": ["the learned potential PET-MAD, with D3's dispersion, relaxed 32 placings, and has a work of separation of 1.02 J/m² for this one", "AgGaTe₂ ends, before relaxing and in one cell of its face, in AgGaTe₂, AgGaTe₂ at 2.3 Å", "GaSb ends, before relaxing and in one cell of its face, in GaSb, GaSb at 2.2 Å"], "other_endings": [], "bonding": "shortest distance across 2.64 Å (Sb–Ga, the film's atom first); contacts within 1.17 times their covalent radii and 0.7 Å of both atoms' shortest: Sb–Ga 1.9 per nm² at 2.64 Å, Ga–Te 3.7 per nm² at 2.64–2.74 Å, Sb–Ag 1.9 per nm² at 2.68 Å", "structure": {"cell_A": [[7.508, 0.0, 0.0], [-2.189, 7.182, 0.0], [0.0, 0.0, 60.48]], "symbols": "Te Ag Ga Te Te Ag Ga Te Te Ag Ga Te Te Ag Ga Te Te Ag Ga Te Te Ag Ga Te Te Ag Ga Te Te Ag Ga Te Te Ag Ga Te Te Ag Ga Te Ga Sb Ga Sb Ga Sb Ga Sb Ga Sb Ga Sb Ga Sb Ga Sb Ga Sb Ga Sb Ga Sb Ga Sb Ga Sb Ga Sb Ga Sb Ga Sb Ga Sb Ga Sb Ga Sb Ga Sb Ga Sb Ga Sb", "substrate_atoms": 40, "positions_from_the_learned_potential_A": [[-1.16, 6.2, 7.87], [3.17, 0.16, 9.1], [6.06, 3.99, 9.02], [3.78, 2.85, 8.48], [0.12, 2.63, 10.59], [-1.96, 6.93, 10.43], [2.58, 3.6, 10.69], [2.8, 6.22, 10.79], [3.82, 2.63, 12.82], [-1.09, 3.59, 12.9], [3.75, 0.0, 12.9], [-0.93, 6.35, 12.98], [2.82, 6.35, 15.05], [2.66, 3.59, 15.13], [7.51, 0.0, 15.13], [0.07, 2.63, 15.21], [-1.02, 6.22, 17.29], [3.75, -0.0, 17.37], [-1.09, 3.59, 17.37], [3.92, 2.76, 17.45], [0.16, 2.76, 19.52], [-0.0, 0.0, 19.6], [2.66, 3.59, 19.6], [2.73, 6.22, 19.68], [3.82, 2.63, 21.76], [-1.09, 3.59, 21.83], [3.75, 0.0, 21.83], [-0.93, 6.35, 21.91], [2.82, 6.34, 23.99], [2.66, 3.58, 24.08], [7.49, 0.0, 24.05], [0.06, 2.63, 24.19], [-1.02, 6.24, 26.2], [3.76, 0.0, 26.3], [6.37, 3.62, 26.33], [3.89, 2.76, 26.43], [0.19, 2.75, 28.52], [-2.17, 7.16, 28.52], [2.76, 3.62, 28.66], [2.74, 6.24, 28.61], [6.15, 3.77, 51.86], [-1.02, 6.31, 52.61], [-2.06, 7.08, 50.27], [2.92, 6.17, 50.16], [1.67, 7.11, 48.02], [-0.86, 6.2, 48.05], [-2.08, 7.1, 45.87], [0.25, 2.59, 45.87], [1.68, 7.1, 43.71], [-0.84, 6.18, 43.71], [-2.08, 7.1, 41.55], [0.25, 2.59, 41.55], [1.68, 7.1, 39.39], [-0.84, 6.18, 39.39], [-2.08, 7.1, 37.23], [0.25, 2.59, 37.23], [1.67, 7.1, 35.08], [-0.84, 6.18, 35.09], [-2.05, 7.07, 32.92], [0.25, 2.58, 32.9], [1.58, 7.06, 30.84], [-0.92, 6.26, 30.72], [3.49, 0.18, 51.86], [3.82, 2.71, 52.61], [2.79, 3.49, 50.27], [0.26, 2.58, 50.16], [-0.99, 3.51, 48.02], [3.99, 2.6, 48.05], [2.77, 3.51, 45.87], [2.91, 6.18, 45.87], [-0.98, 3.51, 43.71], [4.0, 2.59, 43.71], [2.77, 3.51, 41.55], [2.91, 6.18, 41.55], [-0.98, 3.51, 39.39], [4.0, 2.59, 39.39], [2.77, 3.51, 37.23], [2.91, 6.18, 37.23], [-0.98, 3.5, 35.06], [4.0, 2.59, 35.07], [2.77, 3.52, 32.92], [2.93, 6.19, 32.94], [-1.02, 3.63, 30.81], [4.0, 2.58, 30.75]], "relaxed_positions_A": [[-1.16, 6.2, 7.87], [3.17, 0.16, 9.1], [6.06, 3.99, 9.02], [3.78, 2.85, 8.48], [0.12, 2.63, 10.59], [-1.96, 6.93, 10.43], [2.58, 3.6, 10.69], [2.8, 6.22, 10.79], [3.82, 2.63, 12.82], [-1.09, 3.59, 12.9], [3.75, 0.0, 12.9], [-0.93, 6.35, 12.98], [2.82, 6.35, 15.05], [2.66, 3.59, 15.13], [7.51, 0.0, 15.13], [0.07, 2.63, 15.21], [-1.02, 6.22, 17.29], [3.75, 0.0, 17.37], [-1.09, 3.59, 17.37], [3.92, 2.76, 17.45], [0.16, 2.76, 19.52], [0.0, 0.0, 19.6], [2.66, 3.59, 19.6], [2.73, 6.22, 19.68], [3.82, 2.63, 21.76], [-1.09, 3.59, 21.83], [3.75, 0.0, 21.83], [-0.93, 6.35, 21.91], [2.82, 6.34, 23.97], [2.66, 3.57, 24.08], [7.49, 0.0, 24.05], [0.05, 2.64, 24.2], [-1.03, 6.24, 26.18], [3.77, -0.0, 26.29], [6.37, 3.62, 26.34], [3.88, 2.76, 26.44], [0.19, 2.76, 28.51], [-2.17, 7.16, 28.52], [2.77, 3.64, 28.67], [2.73, 6.25, 28.6], [6.16, 3.76, 51.84], [-1.02, 6.3, 52.59], [-2.05, 7.08, 50.26], [2.93, 6.17, 50.15], [1.67, 7.1, 48.0], [-0.86, 6.19, 48.03], [-2.07, 7.09, 45.85], [0.25, 2.59, 45.85], [1.68, 7.09, 43.69], [-0.84, 6.18, 43.69], [-2.07, 7.09, 41.53], [0.25, 2.59, 41.53], [1.68, 7.09, 39.37], [-0.84, 6.18, 39.37], [-2.07, 7.09, 37.21], [0.25, 2.59, 37.21], [1.68, 7.09, 35.07], [-0.84, 6.18, 35.08], [-2.04, 7.06, 32.92], [0.26, 2.57, 32.88], [1.58, 7.05, 30.84], [-0.92, 6.26, 30.71], [3.5, 0.17, 51.84], [3.83, 2.71, 52.59], [2.79, 3.49, 50.26], [0.27, 2.58, 50.15], [-0.99, 3.51, 48.0], [3.99, 2.6, 48.03], [2.77, 3.5, 45.85], [2.91, 6.18, 45.85], [-0.98, 3.5, 43.69], [4.01, 2.59, 43.69], [2.77, 3.5, 41.53], [2.91, 6.18, 41.53], [-0.98, 3.5, 39.37], [4.01, 2.59, 39.37], [2.77, 3.5, 37.21], [2.91, 6.18, 37.21], [-0.97, 3.5, 35.04], [4.01, 2.59, 35.05], [2.77, 3.52, 32.91], [2.94, 6.19, 32.93], [-1.02, 3.63, 30.81], [4.0, 2.57, 30.75]], "largest_force_eV_per_A": 0.014}, "run_times": ["structure search with the learned potential PET-MAD and D3 (84 atoms): 178 s on 16 vCPUs (AMD EPYC).", "r²SCAN+rVV10 potentials and edges of a bulk crystal in our DFT code, 2 runs (2 to 8 atoms): 4 to 8 s each on 16 vCPUs (AMD EPYC).", "HSE06 band edges of a bulk crystal in our DFT code, 2 runs (2 to 8 atoms): 8 to 13 s each on 16 vCPUs (AMD EPYC).", "r²SCAN+rVV10 relaxation of a slab in our DFT code, 3 runs (40 to 84 atoms): 30 to 129 s each on 16 vCPUs (AMD EPYC, Intel Xeon).", "r²SCAN+rVV10 single point of a slab in our DFT code, 3 runs (40 to 84 atoms): 46 to 157 s each on 16 vCPUs (AMD EPYC)."]}